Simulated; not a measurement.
{"property": "how strain changes a point defect's energies", "host": "bixbyite Y2O3", "formula": "Y2O3", "defect": "Al on a site of Y paired with an interstitial O", "symbol": "Al_Y–O_i", "method": "Plane-wave PAW DFT, in a supercell of 160 sites with one k-point away from Γ, Gaussian smearing of 0.01 eV and no symmetry, at 0 K and without vibrations, dispersion or spin–orbit coupling. Each charge starts from its own lowest site, structure and spin, which a search of many sites, rebonded shapes and random moves had found in r²SCAN and HSE06, without strain and with an older build. HSE06 relaxed the atoms to 0.005 eV/Å without strain, and to 0.01 at each strain of the series. DD-r²SCAN and r²SCAN each moved the atoms again, without strain. Each method has its own lattice and elastic constants, and its cutoff's middle is 510 eV in HSE06, 570 eV in DD-r²SCAN and 570 eV in r²SCAN. DD-r²SCAN is a dielectric-dependent global hybrid on r²SCAN, whose 26.7% of exact exchange is the inverse of r²SCAN's optical permittivity. Each relaxed cell was searched for lower electronic states. A strained one starts from the unstrained structure and magnetic order, so another form may come lower under strain. Dipoles come from the stress less the perfect supercell's, averaged over the defect's own symmetry. Charged formation energies have Kumagai and Oba's correction, with r²SCAN's static permittivity and its slope in the strain. Their dipoles take the band edge's own slope, in place of the program's estimated offset.", "known_error": "Against measurements, and as a share of their mean size, HSE06 missed the volumes of 12 dopants in Si, Ge, GaAs and diamond by 20% on average, the pressure shifts of 16 levels in Si, Ge, GaAs and InP by 19%, and the traceless dipoles of 6 defects in Si and diamond by 26%, with every clear sign right. Most of those levels' shifts are largely the band's own. No other host was checked, and so no oxide or nitride.", "definitions": "Strain and stress are positive in tension. The conventional cell's a lies along x and its b in the plane of x and y, and tensors are listed as xx, yy, zz, yz, xz and xy. The elastic dipole is minus the formation energy's slope in the strain, with the atoms' chemical potentials fixed. The relaxation volume is that energy's slope in the pressure, where 1 Å³ is 6.24 meV/GPa. It's the crystal's change of volume at a fixed number of sites. An atom's listed neighbours are only its nearest, and may leave out bonds that are over about a tenth longer. A charged defect's values depend on where its electrons go, and have the Fermi level tied to the valence band's top unless they name the conduction band. Where a strain splits either edge, dipoles and slopes take its mean, while the series takes the highest valence state and the lowest conduction one. Under biaxial strain the crystal is a film on the named plane with a free face, and under uniaxial stress a bar along the named direction with free sides, both by linear elasticity. Slopes are for the printed orientation under each equivalent plane or direction. The series takes at each sign the one that lowers the energy most, as if the defect could turn. Each charge is oriented and turned by itself, so the difference of two charges' printed slopes needn't be a level's. The values hold only for the printed form and its copies under the host's symmetry. Any form on an unlike site or along an unlike bond wasn't strained, though it can lie close in energy and have slopes of the other sign.", "notes": ["At a biaxial strain of +2% in HSE06, the charge 0 may have changed its form, as an atom moved 0.45 Å and its energy is 25 meV lower than the stresses account for."], "host_crystal": {"space_group": "Ia-3", "a_b_c_Å": {"HSE06": [10.587, 10.587, 10.587], "DD-r²SCAN": [10.566, 10.566, 10.566], "r²SCAN": [10.609, 10.609, 10.609]}, "volume_per_atom_Å3": {"HSE06": 14.83, "DD-r²SCAN": 14.75, "r²SCAN": 14.93}, "bulk_modulus_GPa": {"HSE06": 149, "DD-r²SCAN": 156, "r²SCAN": 149}, "elastic_constants_in_HSE06_GPa": {"C11": 226, "C12": 110, "C44": 76}, "band_gap_eV": {"HSE06": 5.69, "DD-r²SCAN": 6.87, "r²SCAN": 4.67}, "gap_under_pressure_meV_per_GPa": {"HSE06": 28.9, "DD-r²SCAN": 29.2, "r²SCAN": 27.2}, "dipole_to_add_per_unit_charge_for_the_conduction_band_in_HSE06_eV": [4.3, 4.3, 4.3, 0.0, 0.0, 0.0]}, "states": [{"charge": 2, "net_spin_μB": 0, "structure_in_HSE06": {"point_group_within_0.1_Å": "1", "in_words": "One Al has 5 O at 1.83 to 1.95 Å, and lies 0.73 Å from a site of Y, which in the perfect crystal has 6 neighbours at a mean 2.28 Å. One O lies between the sites, with 2 O at 1.41 to 1.42 Å and 1 Al at 1.93 Å. The host's other largest moves are O by 0.41 Å and O by 0.38 Å.", "nearest_atoms_Å": ["O -0.94 0.12 0.16", "Al 0.94 -0.12 -0.16", "O -1.54 -1.08 0.59", "O -1.53 0.71 -0.99", "O 1.44 -1.28 1.17", "O 1.45 1.03 -1.49", "O 1.01 -1.55 -1.42", "O 1.12 1.35 1.11"]}, "Bader_charges_and_volumes_in_HSE06": "Al +2.56 e and 3.6 Å³; O -0.29 e and 9.9 Å³; the perfect host's O -1.49 e and 16.2 Å³; the perfect host's Y +2.23 e and 12.8 Å³", "elastic_dipole_eV": {"HSE06": [4.1, -6.1, -6.9, 2.4, 1.1, 1.8], "DD-r²SCAN": [3.2, -7.2, -8.0, 2.4, 1.2, 2.0], "r²SCAN": [3.3, -6.5, -7.2, 2.3, 1.2, 1.9]}, "relaxation_volume_Å3": {"HSE06": -3.2, "DD-r²SCAN": -4.1, "r²SCAN": -3.7}, "relaxation_volume_with_the_Fermi_level_at_the_conduction_band_Å3": {"HSE06": 6.1, "DD-r²SCAN": 5.2, "r²SCAN": 5.0}, "slopes_of_the_formation_energy": {"meV_per_%_of_biaxial_strain": {"(0 0 1)": {"HSE06": -47, "DD-r²SCAN": -40, "r²SCAN": -41}, "(0 1 0)": {"HSE06": -32, "DD-r²SCAN": -23, "r²SCAN": -26}, "(1 0 0)": {"HSE06": 171, "DD-r²SCAN": 184, "r²SCAN": 171}}, "meV_per_%_of_strain_under_uniaxial_stress": {"[1 1 0]": {"HSE06": -40, "DD-r²SCAN": -40, "r²SCAN": -39}, "[1 -1 0]": {"HSE06": 2, "DD-r²SCAN": 8, "r²SCAN": 6}, "[1 0 -1]": {"HSE06": 0, "DD-r²SCAN": 5, "r²SCAN": 3}, "[1 0 1]": {"HSE06": -26, "DD-r²SCAN": -24, "r²SCAN": -25}, "[0 1 -1]": {"HSE06": 97, "DD-r²SCAN": 103, "r²SCAN": 96}, "[0 1 1]": {"HSE06": 40, "DD-r²SCAN": 46, "r²SCAN": 41}}}}, {"charge": 0, "net_spin_μB": 0, "structure_in_HSE06": {"point_group_within_0.1_Å": "1", "in_words": "One Al has 4 O at 1.83 to 1.93 Å and 1 O at 2.11 Å, and lies 0.37 Å from a site of Y, which in the perfect crystal has 6 neighbours at a mean 2.28 Å. One O lies between the sites, with 1 O at 1.45 Å, 1 Al at 1.93 Å and 1 Y at 2.45 Å. The host's other largest moves are O by 0.45 Å, O by 0.36 Å and O by 0.35 Å.", "nearest_atoms_Å": ["Al -0.15 -0.48 0.82", "O 0.15 0.48 -0.82", "O 1.13 1.55 -0.92", "O -1.44 0.56 1.61", "O 0.68 -1.85 1.78", "O -1.33 -1.53 -0.27", "O 1.23 0.74 1.84", "Y -0.31 2.21 -2.49", "O 1.60 -1.91 -1.12"]}, "Bader_charges_and_volumes_in_HSE06": "Al +2.56 e and 3.8 Å³; O -0.83 e and 13.1 Å³", "elastic_dipole_eV": {"HSE06": [-7.7, -5.7, -5.9, -1.6, -1.1, 1.8], "DD-r²SCAN": [-8.7, -6.5, -6.9, -1.8, -1.2, 2.0], "r²SCAN": [-8.2, -6.0, -6.2, -1.7, -0.9, 1.8]}, "relaxation_volume_Å3": {"HSE06": -6.9, "DD-r²SCAN": -7.6, "r²SCAN": -7.3}, "slopes_of_the_formation_energy": {"meV_per_%_of_biaxial_strain": {"(0 0 1)": {"HSE06": 76, "DD-r²SCAN": 83, "r²SCAN": 79}, "(0 1 0)": {"HSE06": 80, "DD-r²SCAN": 91, "r²SCAN": 84}, "(1 0 0)": {"HSE06": 40, "DD-r²SCAN": 47, "r²SCAN": 39}}, "meV_per_%_of_strain_under_uniaxial_stress": {"[1 1 0]": {"HSE06": 9, "DD-r²SCAN": 10, "r²SCAN": 11}, "[1 -1 0]": {"HSE06": 53, "DD-r²SCAN": 58, "r²SCAN": 53}, "[1 0 -1]": {"HSE06": 19, "DD-r²SCAN": 23, "r²SCAN": 23}, "[1 0 1]": {"HSE06": 46, "DD-r²SCAN": 51, "r²SCAN": 44}, "[0 1 -1]": {"HSE06": -3, "DD-r²SCAN": -2, "r²SCAN": -5}, "[0 1 1]": {"HSE06": 36, "DD-r²SCAN": 40, "r²SCAN": 36}}}}, {"charge": -2, "net_spin_μB": 0, "structure_in_HSE06": {"point_group_within_0.1_Å": "1", "in_words": "One Al has 4 O at 1.75 to 1.83 Å, and lies 0.93 Å from a site of Y, which in the perfect crystal has 6 neighbours at a mean 2.28 Å. One O lies between the sites, with 1 Al at 1.75 Å and 3 Y at 2.21 to 2.22 Å. The host's other largest moves are O by 0.37 Å, O by 0.36 Å, O by 0.36 Å and O by 0.31 Å.", "nearest_atoms_Å": ["Al -0.53 0.43 -0.53", "O 0.54 -0.43 0.54", "O 0.22 -0.17 -2.05", "O 0.19 2.04 -0.12", "O -1.98 -0.46 0.15", "Y 1.72 -1.72 -0.81", "Y 1.73 1.09 1.62", "Y -0.69 -1.65 1.93", "O -2.67 2.36 0.69", "O -2.66 -0.57 -2.74", "O -2.19 2.69 -2.52"]}, "Bader_charges_and_volumes_in_HSE06": "Al +2.55 e and 4.0 Å³; O -1.54 e and 12.1 Å³", "elastic_dipole_eV": {"HSE06": [6.8, 5.2, 7.4, -4.0, 5.0, -5.3], "DD-r²SCAN": [6.4, 4.8, 7.0, -4.1, 5.1, -5.5], "r²SCAN": [6.2, 4.7, 6.8, -3.9, 4.8, -5.1]}, "relaxation_volume_Å3": {"HSE06": 7.0, "DD-r²SCAN": 6.2, "r²SCAN": 6.4}, "relaxation_volume_with_the_Fermi_level_at_the_conduction_band_Å3": {"HSE06": -2.3, "DD-r²SCAN": -3.1, "r²SCAN": -2.3}, "slopes_of_the_formation_energy": {"meV_per_%_of_biaxial_strain": {"(0 0 1)": {"HSE06": -47, "DD-r²SCAN": -42, "r²SCAN": -41}, "(0 1 0)": {"HSE06": -91, "DD-r²SCAN": -86, "r²SCAN": -83}, "(1 0 0)": {"HSE06": -60, "DD-r²SCAN": -55, "r²SCAN": -53}}, "meV_per_%_of_strain_under_uniaxial_stress": {"[1 1 0]": {"HSE06": 45, "DD-r²SCAN": 49, "r²SCAN": 45}, "[1 -1 0]": {"HSE06": -83, "DD-r²SCAN": -83, "r²SCAN": -78}, "[1 0 -1], [0 1 1]": {"HSE06": 23, "DD-r²SCAN": 26, "r²SCAN": 25}, "[1 0 1]": {"HSE06": -97, "DD-r²SCAN": -95, "r²SCAN": -91}, "[0 1 -1]": {"HSE06": -72, "DD-r²SCAN": -71, "r²SCAN": -68}}}}], "levels": [{"transition": "(+2/0)", "above_the_valence_band_eV": {"HSE06": 1.01, "DD-r²SCAN": 1.58, "r²SCAN": 0.16}, "growth_of_its_distance_from_the_valence_band_meV_per_GPa": {"HSE06": -12, "DD-r²SCAN": -11, "r²SCAN": -11}, "growth_of_its_distance_from_the_conduction_band_meV_per_GPa": {"HSE06": 40, "DD-r²SCAN": 40, "r²SCAN": 38}}, {"transition": "(0/-2)", "above_the_valence_band_eV": {"HSE06": 2.39, "DD-r²SCAN": 3.05, "r²SCAN": 1.57}, "growth_of_its_distance_from_the_valence_band_meV_per_GPa": {"HSE06": 43, "DD-r²SCAN": 43, "r²SCAN": 43}, "growth_of_its_distance_from_the_conduction_band_meV_per_GPa": {"HSE06": -14, "DD-r²SCAN": -14, "r²SCAN": -16}}], "agreement_of_the_methods": "Each of the defect's volumes and slopes has 3 methods. Of the 32 that aren't close to zero, they agree on every sign, and their range is a median 11% of the largest size. They agree on the order of the charges' volumes.", "series_in_HSE06": {"hydrostatic_pressure": {"volume_change_%": [-1.5, 0.0, 1.5], "pressure_GPa": [2.31, 0.0, -2.16], "band_gap_eV": [5.75, 5.685, 5.621], "charge_+2": {"change_in_formation_energy_meV": [-48, 0, 39], "the_same_at_the_conduction_band_meV": [81, 0, -90], "mean_distance_from_Al_to_its_5_nearest_O_Å": [1.883, 1.891, 1.898], "mean_distance_from_O_to_its_2_nearest_O_Å": [1.414, 1.416, 1.417]}, "charge_0": {"change_in_formation_energy_meV": [-100, 0, 92], "mean_distance_from_Al_to_its_4_nearest_O_Å": [1.884, 1.888, 1.887], "mean_distance_from_O_to_its_1_nearest_O_Å": [1.447, 1.449, 1.45]}, "charge_-2": {"change_in_formation_energy_meV": [93, 0, -98], "mean_distance_from_Al_to_its_4_nearest_O_Å": [1.791, 1.795, 1.799], "mean_distance_from_O_to_its_1_nearest_Al_Å": [1.744, 1.745, 1.746]}, "(+2/0)_above_the_valence_band_eV": [0.989, 1.015, 1.042], "(0/-2)_above_the_valence_band_eV": [2.485, 2.293]}, "biaxial_strain_on_(0 0 1)_unless_another_is_named": {"strain_%": [-2.0, -1.0, 0.0, 1.0, 2.0], "stress_GPa": [-4.82, -2.34, 0.0, 2.22, 4.31], "volume_change_per_unit_strain": 1.02, "band_gap_eV": [5.732, 5.714, 5.685, 5.617, 5.537], "rise_of_the_valence_top_beyond_its_mean_slope_meV": [33, 13, 0, 23, 56], "charge_+2": {"plane": ["(1 0 0)", "(1 0 0)", null, "(0 0 1)", "(0 0 1)"], "change_in_formation_energy_meV": [-295, -148, 0, -5, 8], "the_same_at_the_conduction_band_meV": [-202, -91, 0, -141, -289], "mean_distance_from_Al_to_its_5_nearest_O_Å": [1.878, 1.884, 1.891, 1.895, 1.899], "mean_distance_from_O_to_its_2_nearest_O_Å": [1.414, 1.415, 1.416, 1.416, 1.417]}, "charge_0": {"plane": ["(0 1 0)", "(0 1 0)", null, "(1 0 0)", "(1 0 0)"], "change_in_formation_energy_meV": [-177, -85, 0, 38, 27], "mean_distance_from_Al_to_its_4_nearest_O_Å": [1.88, 1.884, 1.888, 1.89, 1.839], "mean_distance_from_O_to_its_1_nearest_O_Å": [1.445, 1.447, 1.449, 1.451, 1.449]}, "charge_-2": {"plane": ["(0 0 1)", "(0 0 1)", null, "(0 1 0)", "(0 1 0)"], "change_in_formation_energy_meV": [28, 21, 0, -132, -282], "mean_distance_from_Al_to_its_4_nearest_O_Å": [1.789, 1.792, 1.795, 1.797, 1.799], "mean_distance_from_O_to_its_1_nearest_Al_Å": [1.745, 1.744, 1.745, 1.746, 1.748]}, "(+2/0)_above_the_valence_band_eV": [1.074, 1.047, 1.015, 1.036, 1.025]}, "uniaxial_stress_along_[1 1 0]_unless_another_is_named": {"strain_%": [-1.0, 0.0, 1.0], "stress_GPa": [-1.86, 0.0, 1.8], "volume_change_per_unit_strain": 0.41, "band_gap_eV": [5.696, 5.685, 5.658], "rise_of_the_valence_top_beyond_its_mean_slope_meV": [5, 0, 8], "charge_+2": {"direction": ["[0 1 -1]", null, "[1 1 0]"], "change_in_formation_energy_meV": [-89, 0, -25], "the_same_at_the_conduction_band_meV": [-68, 0, -80], "mean_distance_from_Al_to_its_5_nearest_O_Å": [1.889, 1.891, 1.892], "mean_distance_from_O_to_its_2_nearest_O_Å": [1.415, 1.416, 1.417]}, "charge_0": {"direction": ["[1 -1 0]", null, "[0 1 -1]"], "change_in_formation_energy_meV": [-55, 0, -4], "mean_distance_from_Al_to_its_4_nearest_O_Å": [1.884, 1.888, 1.895], "mean_distance_from_O_to_its_1_nearest_O_Å": [1.448, 1.449, 1.45]}, "charge_-2": {"direction": ["[1 1 0]", null, "[1 0 1]"], "change_in_formation_energy_meV": [-56, 0, -114], "mean_distance_from_Al_to_its_4_nearest_O_Å": [1.791, 1.795, 1.794], "mean_distance_from_O_to_its_1_nearest_Al_Å": [1.744, 1.745, 1.745]}, "(+2/0)_above_the_valence_band_eV": [1.032, 1.015, 1.025]}}, "run_times": ["HSE06 relaxation and search for lower states of the perfect supercell, in the DFT code (160 atoms): 39 s on one H200.", "HSE06 relaxation and search for lower states, in the DFT code, 4 runs (161 atoms): 40 to 60 s each on one H100.", "HSE06 relaxations and searches for lower states under strain of the perfect supercell, in the DFT code, 6 runs (160 atoms): 63 to 134 s each on one H200.", "HSE06 relaxations and searches for lower states under strain of the perfect supercell, in the DFT code, 2 runs (160 atoms): 76 to 123 s each on one H100.", "HSE06 relaxations and searches for lower states under strain, in the DFT code, 3 runs (161 atoms): 263 to 308 s each on one H100.", "DD-r²SCAN relaxation and search for lower states of the perfect supercell, in the DFT code (160 atoms): 51 s on one H200.", "DD-r²SCAN relaxation and search for lower states, in the DFT code, 3 runs (161 atoms): 61 to 75 s each on one H100.", "r²SCAN relaxation and search for lower states of the perfect supercell, in the DFT code (160 atoms): 117 s on 16 vCPUs (AMD EPYC).", "r²SCAN relaxation and search for lower states, in the DFT code, 3 runs (161 atoms): 290 to 357 s each on 16 vCPUs (AMD EPYC 9755)."]}